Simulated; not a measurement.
{"material": "P-1 In₄Sn₃O₁₂(001) on C2/c Y₂SiO₅(11-1)", "family": "junctions of semiconductors and insulators", "design": {"substrate": "Y2SiO5", "film": "In4Sn3O12", "fit": 1}, "method": "One abrupt interface between two stoichiometric slabs in vacuum, at 0 K, with the film strained to the substrate. Indices are on the axes of each space group's standard setting. Each crystal was relaxed beforehand in r²SCAN+rVV10 in VASP. The learned potential PET-MAD ranked its faces and endings, and with D3 chose the arrangement, and but for magnetic metals and some other magnets set the film's thinning and inner displacements and each slab's far face, which DFT holds as they are. r²SCAN+rVV10 in our DFT code (PAW, 480 eV, dipole correction) relaxed up to 6 Å on each side of the interface, and the same atoms of each slab alone, for up to three pairs of endings. The values are those of the pair with the highest work of separation less the cost of its two cuts, which is the potential's less what the bare slabs gain in DFT. Band edges are those of the unstrained bulk crystals in HSE06, plus any spin–orbit shift from r²SCAN in VASP, lined up by the atoms' potentials in each slab's middle, and followed to the interface along any field there.", "check_against_measurements": {"summary": "The valence offsets were compared with published measurements on 103 pairs, whatever face was measured, and the conduction offsets on 40, many of them derived from measured gaps. They were 0.91 and 0.93 eV off (root mean square). Half of the valence offsets were within 0.38 eV, but 19 missed by over 1 eV, and the worst by 3.9 eV. Sorted afterwards, those with a face that is said to be made neutral by a partly filled plane, or with a warning of a field, did no better than predicting no change, and those with a gap of over 6 eV were about 1.2 eV off. The work and the dipole are unchecked. About a fifth of the library was added after this comparison: most of its magnets, ordered alloys and semimetals, every crystal of over 24 atoms, and those with Pr, Nd or a noble gas.", "properties": {"valence offset": {"bar": "missed, with a mean error in a change of 0.92 eV, against a bar of 0.35 and 1.76 for predicting no change", "least_change_taken_as_resolved": "0.95 eV"}, "conduction offset": {"bar": "missed, with a mean error in a change of 0.70 eV, against a bar of 0.35 and 1.42 for predicting no change", "least_change_taken_as_resolved": "0.95 eV"}}}, "known_limit": "Our DFT code often warns that a k-mesh, which is shifted off Γ, lacks the crystal's symmetry. For 107 bulk crystals with that warning, the HSE06 gaps were within 0.1 eV of VASP's. Its effect on the slabs is untested.", "warnings": ["Only those faces of Y₂SiO₅ that have small cells were tried, so it may have one of lower energy.", "Only those faces of In₄Sn₃O₁₂ that have small cells were tried, so it may have one of lower energy.", "In₄Sn₃O₁₂ is an ordered cell, which stands for a crystal whose mixed atoms are usually disordered.", "Nothing tests how far the two crystals would react in time, or whether this interface could be grown. Other faces, endings or oxygen contents can give very different values."], "caution": "Some of these results are doubtful; see the notes after them.", "substrate": {"formula": "Y2SiO5", "space_group": "C2/c", "lattice_lengths_A": [14.412, 6.704, 10.377], "face": "(11-1)", "cells_in_the_ending": 1, "outer_planes_before_relaxing": "YO₂, YSiO₃ at 0.9 Å, Y₂O at 1.6 Å, O₂ at 2.1 Å (the cut goes through a plane of YO₃, and leaves it partly filled, with YO₂)", "on_the_relaxed_bare_face": "each element's outermost atom lies at a depth of 0.0 Å for O, 0.3 Å for Y and 1.0 Å for Si", "hse06_gap_eV": 6.56, "r2scan_rvv10_gap_without_spin_orbit_coupling_eV": 5.42, "spin_orbit_coupling_included": true, "bare_ionisation_energy_eV": 6.91, "bare_electron_affinity_eV": 0.35}, "film": {"formula": "In4Sn3O12", "space_group": "P-1", "lattice_lengths_A": [6.178, 6.266, 12.492], "face": "(001)", "cells_in_the_ending": 1, "outer_planes_before_relaxing": "InO₂, SnO at 0.7 Å, O at 1.5 Å, InO at 1.9 Å", "on_the_relaxed_bare_face": "each element's outermost atom lies at a depth of 0.0 Å for O, 0.4 Å for In and 1.2 Å for Sn", "note": "The lattice lengths are the unstrained crystal's, and the bare levels the strained film's.", "hse06_gap_eV": 2.78, "r2scan_rvv10_gap_without_spin_orbit_coupling_eV": 1.78, "spin_orbit_coupling_included": true, "bare_ionisation_energy_eV": 8.26, "bare_electron_affinity_eV": 5.48}, "fit": "2 cells of In₄Sn₃O₁₂(001) on 1 of Y₂SiO₅(11-1), with [110] along [1-10], in 75.9 Å² and 280 atoms; the film is strained by +0.7% and −1.4% in the plane and +0.4% along its normal", "values": {"valence_offset_eV": -0.15, "conduction_offset_eV": -3.93, "work_of_separation_J_per_m2": 1.78, "shortest_distance_across_A": 2.02, "interface_dipole_eV": 1.2, "alignment": "between types I and II, as the two valence edges are nearly level"}, "standard_errors": {"work_of_separation_J_per_m2": 0.08, "valence_offset_eV": 0.06, "conduction_offset_eV": 0.06, "interface_dipole_eV": 0.01, "shortest_distance_across_A": 0.04}, "definitions": {"valence_offset_eV": "The film's valence edge less the substrate's.", "conduction_offset_eV": "The film's conduction edge less the substrate's.", "work_of_separation_J_per_m2": "The energy to part the interface into two relaxed slabs, with the film still strained.", "shortest_distance_across_A": "The shortest distance between an atom of the substrate and one of the film.", "interface_dipole_eV": "How far joining raises the film's levels against the substrate's, from where a common vacuum level puts them.", "standard_errors": "Rough allowances for tied endings, a field in a slab, charge in r²SCAN's bands or a semimetal's gap on the k-mesh. They aren't statistical, and leave out the method's own error."}, "search": ["the learned potential PET-MAD, with D3's dispersion, relaxed 48 placings of 3 pairs of endings, and has a work of separation of 1.83 J/m² for this one", "Y₂SiO₅ ends, before relaxing and in one cell of its face, in YO₂, YSiO₃ at 0.9 Å, Y₂O at 1.6 Å, O₂ at 2.1 Å (the cut goes through a plane of YO₃, and leaves it partly filled, with YO₂)", "In₄Sn₃O₁₂ ends, before relaxing and in one cell of its face, in InO₂, SnO at 0.7 Å, O at 1.5 Å, InO at 1.9 Å"], "other_endings": ["in the same DFT with In₄Sn₃O₁₂ ending in SnO₂, InO at 0.6 Å, O at 1.4 Å, InO at 1.9 Å, which ranks 0.00 J/m² behind: valence offset −0.03 eV, conduction offset −3.81 eV, dipole +1.22 eV and work of separation 1.63 J/m², with a bare ionisation energy of 8.16 eV for In₄Sn₃O₁₂ and In–O nearest across (its joined cell's furthest atom, of O, moved 0.64 Å)", "in the same DFT with In₄Sn₃O₁₂ ending in InO, O at 0.5 Å, SnO at 1.3 Å, InO₂ at 1.9 Å (the cut goes through a plane of InO₂, and leaves it partly filled, with InO), which ranks 0.31 J/m² behind: valence offset −0.46 eV, conduction offset −4.24 eV, dipole +1.08 eV and work of separation 1.44 J/m², with a bare ionisation energy of 8.45 eV for In₄Sn₃O₁₂ and In–O nearest across (its joined cell's furthest atom, of O, moved 1.13 Å)", "another pair of endings ties with the first, in this ranking or in the potential's alone, so its values could have come first"], "bonding": "shortest distance across 2.02 Å (Sn–O, the film's atom first); contacts within 1.17 times their covalent radii and 0.7 Å of both atoms' shortest: Sn–O 2.6 per nm² at 2.02–2.14 Å, In–O 1.3 per nm² at 2.16 Å, O–Y 4.0 per nm² at 2.21–2.61 Å", "structure": {"cell_A": [[7.948, 0.0, 0.0], [-0.104, 9.545, 0.0], [0.0, 0.0, 60.48]], "symbols": "O O Y O O Y O Si O Y Y O O O Si O O Si O O O Y Y O Si O Y O O Y O O O O Y O O Y O Si O Y Y O O O Si O O Si O O O Y Y O Si O Y O O Y O O O O Y O O Y O Si O Y Y O O O Si O O Si O O O Y Y O Si O Y O O Y O O O O Y O O Y O Si O Y Y O O O Si O O Si O O O Y Y O Si O Y O O Y O O O O In Sn O O In O O Sn O O In O In O Sn O O O O Sn O In O In O O Sn O O In O O Sn In O O O O In Sn O O In O O Sn O O In O In O Sn O O O O Sn O In O In O O Sn O O In O O Sn In O O O O In Sn O O In O O Sn O O In O In O Sn O O O O Sn O In O In O O Sn O O In O O Sn In O O O O In Sn O O In O O Sn O O In O In O Sn O O O O Sn O In O In O O Sn O O In O O Sn In O O", "substrate_atoms": 128, "positions_from_the_learned_potential_A": [[3.55, 8.67, 7.09], [0.92, 3.66, 7.26], [4.08, 6.62, 7.41], [0.16, 1.09, 8.19], [2.62, 1.52, 7.87], [1.41, 8.83, 7.95], [5.45, 4.92, 7.88], [1.23, 2.33, 8.11], [2.19, 6.56, 8.29], [4.39, 0.55, 8.67], [0.46, 5.21, 8.72], [7.53, 7.51, 8.72], [4.87, 7.45, 9.24], [5.33, 2.5, 9.23], [5.3, 4.13, 9.29], [1.17, 2.96, 9.65], [2.55, 8.98, 9.79], [6.35, 7.93, 9.78], [6.09, 9.52, 10.0], [6.7, 4.43, 10.14], [4.0, 4.66, 10.13], [3.17, 6.75, 10.65], [7.22, 1.97, 10.55], [1.36, 5.56, 10.81], [2.29, 0.06, 11.27], [6.56, 7.28, 11.25], [2.39, 3.55, 11.39], [0.72, 0.31, 11.44], [3.17, 1.41, 11.44], [7.48, 5.4, 12.06], [2.82, 8.43, 12.2], [0.4, 3.33, 12.32], [6.28, 1.48, 12.56], [3.73, 5.92, 12.72], [7.01, 8.9, 12.8], [3.51, 3.38, 13.41], [5.94, 4.47, 13.41], [4.28, 1.24, 13.44], [0.18, 7.06, 13.52], [4.36, 4.74, 13.65], [5.17, 8.8, 14.01], [7.34, 2.8, 14.2], [3.34, 7.6, 14.26], [2.6, 0.2, 14.57], [7.85, 0.33, 14.73], [0.32, 4.82, 14.92], [0.21, 6.44, 15.02], [4.05, 5.29, 15.16], [5.45, 1.88, 15.28], [1.34, 0.72, 15.42], [1.23, 2.35, 15.53], [1.64, 6.84, 15.72], [6.89, 6.97, 15.88], [6.05, 9.11, 16.19], [2.15, 4.36, 16.24], [4.22, 7.9, 16.44], [5.13, 2.43, 16.8], [1.37, 0.11, 16.93], [5.22, 5.93, 17.01], [3.56, 2.69, 17.04], [5.99, 3.79, 17.04], [2.38, 7.8, 17.65], [5.77, 1.24, 17.73], [3.21, 5.69, 17.89], [1.16, 3.86, 18.15], [6.56, 8.31, 18.31], [2.0, 1.74, 18.39], [6.33, 5.76, 19.0], [0.82, 6.86, 19.0], [7.1, 3.62, 19.03], [3.01, 9.44, 19.11], [7.19, 7.12, 19.24], [0.16, 1.64, 19.6], [2.22, 5.19, 19.79], [6.28, 0.44, 19.85], [5.43, 2.58, 20.16], [2.73, 2.71, 20.32], [3.15, 7.2, 20.51], [3.04, 8.83, 20.61], [6.87, 7.67, 20.76], [0.33, 4.26, 20.87], [4.17, 3.11, 21.01], [4.06, 4.73, 21.12], [4.47, 9.22, 21.31], [1.77, 9.35, 21.47], [1.03, 1.95, 21.78], [4.98, 6.75, 21.83], [7.15, 0.74, 22.03], [0.01, 4.81, 22.39], [4.19, 2.49, 22.52], [0.1, 8.31, 22.6], [6.39, 5.07, 22.63], [0.87, 6.17, 22.63], [5.31, 0.65, 23.24], [0.65, 3.63, 23.32], [6.04, 8.07, 23.48], [3.92, 6.25, 23.66], [1.5, 1.09, 23.91], [4.82, 4.16, 23.91], [1.23, 8.09, 24.6], [3.64, 9.26, 24.58], [1.98, 5.94, 24.62], [5.78, 2.29, 24.78], [2.06, 9.47, 24.84], [3.04, 3.95, 25.18], [5.04, 7.61, 25.46], [1.23, 2.77, 25.5], [0.38, 4.92, 25.89], [5.61, 5.28, 25.63], [6.23, 0.05, 26.06], [6.01, 1.66, 26.26], [1.81, 0.45, 26.36], [3.21, 6.37, 26.44], [6.95, 5.47, 26.57], [6.94, 7.1, 26.76], [7.47, 2.1, 26.85], [4.8, 2.08, 27.27], [4.03, 4.27, 27.24], [-0.09, 9.06, 27.4], [2.19, 3.08, 27.67], [3.11, 7.15, 27.86], [6.54, 4.56, 27.82], [3.08, 0.84, 28.31], [1.54, 7.52, 28.2], [3.97, 8.48, 27.61], [0.28, 3.38, 28.72], [3.76, 5.99, 28.86], [0.7, 1.09, 28.97], [0.6, 0.79, 53.39], [3.37, 1.76, 53.13], [0.04, 8.46, 52.99], [4.81, 0.7, 52.2], [5.92, 2.36, 52.57], [5.86, 8.63, 52.05], [5.53, 6.3, 51.77], [3.21, 0.01, 51.18], [0.53, 8.82, 50.91], [6.29, 3.03, 50.66], [0.05, 2.03, 50.31], [5.41, 1.17, 50.2], [6.71, 9.06, 49.89], [6.42, 6.94, 49.67], [3.8, 0.76, 48.82], [6.57, 3.68, 48.72], [4.7, 6.91, 48.35], [0.0, 0.18, 48.23], [5.23, 8.87, 48.18], [4.85, 1.92, 47.23], [2.23, 1.07, 47.19], [5.36, 3.88, 47.08], [7.6, 2.27, 46.62], [6.34, 0.49, 46.58], [7.55, 8.6, 45.8], [3.37, 1.63, 45.49], [4.8, 0.04, 45.22], [6.13, 4.01, 45.15], [3.85, 7.79, 44.71], [5.52, 6.67, 44.33], [6.93, 1.27, 44.09], [0.41, 9.26, 43.88], [4.21, 2.28, 43.56], [4.16, 8.6, 42.82], [5.4, 0.83, 42.76], [6.24, 6.97, 42.28], [6.75, 9.0, 42.09], [5.38, 4.98, 42.09], [3.91, 1.1, 41.2], [6.46, 1.85, 41.2], [6.98, 3.88, 41.02], [7.92, 0.47, 40.53], [5.04, 7.02, 40.47], [5.08, 3.8, 39.73], [4.86, 1.59, 39.41], [6.39, 0.03, 39.21], [3.68, 8.95, 38.97], [5.35, 7.82, 38.59], [3.16, 2.05, 38.15], [0.58, 1.26, 38.08], [5.93, 4.44, 37.81], [5.68, 2.24, 37.49], [6.99, 0.8, 36.72], [5.62, 8.57, 36.67], [3.94, 2.19, 36.21], [3.15, 0.23, 36.11], [0.43, 8.92, 36.06], [0.04, 1.96, 35.07], [5.38, 1.1, 35.09], [4.49, 8.7, 34.97], [6.67, 7.14, 34.53], [1.57, 0.54, 34.46], [6.79, 3.9, 33.65], [6.54, 1.73, 33.42], [7.94, 0.1, 33.01], [5.25, 8.85, 33.01], [6.93, 7.83, 32.58], [4.72, 1.93, 32.45], [5.97, 6.17, 32.0], [3.65, 9.35, 31.72], [7.37, 2.21, 31.24], [7.41, 8.42, 30.6], [0.63, 0.6, 30.95], [5.32, 2.39, 30.48], [6.0, 4.28, 30.31], [4.6, 0.64, 29.91], [4.52, 5.56, 53.39], [7.29, 6.53, 53.13], [4.06, 3.69, 52.99], [0.79, 5.47, 52.2], [1.9, 7.13, 52.57], [1.94, 3.86, 52.05], [1.61, 1.53, 51.77], [7.13, 4.79, 51.18], [4.56, 4.05, 50.91], [2.26, 7.8, 50.66], [3.97, 6.8, 50.31], [1.39, 5.94, 50.2], [2.78, 4.29, 49.89], [2.5, 2.17, 49.67], [7.72, 5.53, 48.82], [2.54, 8.45, 48.72], [0.78, 2.14, 48.35], [3.92, 4.95, 48.23], [1.31, 4.1, 48.18], [0.82, 6.7, 47.23], [6.15, 5.84, 47.19], [1.33, 8.65, 47.08], [3.58, 7.04, 46.62], [2.31, 5.27, 46.58], [3.62, 3.83, 45.8], [7.29, 6.41, 45.49], [0.77, 4.81, 45.22], [2.11, 8.79, 45.15], [7.87, 3.02, 44.71], [1.6, 1.9, 44.33], [2.9, 6.05, 44.09], [4.44, 4.49, 43.88], [0.19, 7.05, 43.56], [0.24, 3.82, 42.82], [1.37, 5.6, 42.76], [2.32, 2.2, 42.28], [2.83, 4.23, 42.09], [1.46, 0.21, 42.09], [7.84, 5.87, 41.2], [2.43, 6.62, 41.2], [2.95, 8.65, 41.02], [3.89, 5.24, 40.53], [1.11, 2.25, 40.47], [1.06, 8.57, 39.73], [0.84, 6.36, 39.41], [2.36, 4.8, 39.21], [7.7, 4.18, 38.97], [1.42, 3.05, 38.59], [7.08, 6.83, 38.15], [4.5, 6.03, 38.08], [1.9, 9.21, 37.81], [1.65, 7.01, 37.49], [2.96, 5.58, 36.72], [1.7, 3.8, 36.67], [7.86, 6.96, 36.21], [7.07, 5.0, 36.11], [4.45, 4.15, 36.06], [3.96, 6.73, 35.08], [1.35, 5.89, 35.09], [0.57, 3.93, 34.98], [2.74, 2.38, 34.57], [5.47, 5.32, 34.47], [2.77, 8.65, 33.66], [2.48, 6.48, 33.4], [3.94, 4.85, 33.04], [1.32, 4.09, 33.05], [3.02, 3.07, 32.64], [0.64, 6.69, 32.36], [2.12, 1.35, 32.13], [7.61, 4.68, 31.77], [3.22, 6.93, 31.41], [3.43, 3.64, 30.67], [4.41, 5.44, 30.85], [1.29, 7.05, 30.29], [2.13, 9.03, 30.32], [0.8, 5.04, 30.05]], "relaxed_positions_A": [[3.55, 8.67, 7.09], [0.92, 3.66, 7.26], [4.08, 6.62, 7.41], [0.16, 1.09, 8.19], [2.62, 1.52, 7.87], [1.41, 8.83, 7.95], [5.45, 4.92, 7.88], [1.23, 2.33, 8.11], [2.19, 6.56, 8.29], [4.39, 0.55, 8.67], [0.46, 5.21, 8.72], [7.53, 7.51, 8.72], [4.87, 7.45, 9.24], [5.33, 2.5, 9.23], [5.3, 4.13, 9.29], [1.17, 2.96, 9.65], [2.55, 8.98, 9.79], [6.35, 7.93, 9.78], [6.09, 9.52, 10.0], [6.7, 4.43, 10.14], [4.0, 4.66, 10.13], [3.17, 6.75, 10.65], [7.22, 1.97, 10.55], [1.36, 5.56, 10.81], [2.29, 0.06, 11.27], [6.56, 7.28, 11.25], [2.39, 3.55, 11.39], [0.72, 0.31, 11.44], [3.17, 1.41, 11.44], [7.48, 5.4, 12.06], [2.82, 8.43, 12.2], [0.4, 3.33, 12.32], [6.28, 1.48, 12.56], [3.73, 5.92, 12.72], [7.01, 8.9, 12.8], [3.51, 3.38, 13.41], [5.94, 4.47, 13.41], [4.28, 1.24, 13.44], [0.18, 7.06, 13.52], [4.36, 4.74, 13.65], [5.17, 8.8, 14.01], [7.34, 2.8, 14.2], [3.34, 7.6, 14.26], [2.6, 0.2, 14.57], [7.85, 0.33, 14.73], [0.32, 4.82, 14.92], [0.21, 6.44, 15.02], [4.05, 5.29, 15.16], [5.45, 1.88, 15.28], [1.34, 0.72, 15.42], [1.23, 2.35, 15.53], [1.64, 6.84, 15.72], [6.89, 6.97, 15.88], [6.05, 9.11, 16.19], [2.15, 4.36, 16.24], [4.22, 7.9, 16.44], [5.13, 2.43, 16.8], [1.37, 0.11, 16.93], [5.22, 5.93, 17.01], [3.56, 2.69, 17.04], [5.99, 3.79, 17.04], [2.38, 7.8, 17.65], [5.77, 1.24, 17.73], [3.21, 5.69, 17.89], [1.16, 3.86, 18.15], [6.56, 8.31, 18.31], [2.0, 1.74, 18.39], [6.33, 5.76, 19.0], [0.82, 6.86, 19.0], [7.1, 3.62, 19.03], [3.01, 9.44, 19.11], [7.19, 7.12, 19.24], [0.16, 1.64, 19.6], [2.22, 5.19, 19.79], [6.28, 0.44, 19.85], [5.43, 2.58, 20.16], [2.73, 2.71, 20.32], [3.15, 7.2, 20.51], [3.04, 8.83, 20.61], [6.87, 7.67, 20.76], [0.33, 4.26, 20.87], [4.17, 3.11, 21.01], [4.06, 4.73, 21.12], [4.47, 9.22, 21.31], [1.77, 9.35, 21.47], [1.03, 1.95, 21.78], [4.98, 6.75, 21.83], [7.15, 0.74, 22.03], [0.01, 4.81, 22.39], [4.19, 2.49, 22.52], [0.1, 8.31, 22.6], [6.39, 5.07, 22.63], [0.87, 6.17, 22.63], [5.31, 0.65, 23.24], [0.65, 3.63, 23.32], [6.04, 8.07, 23.48], [3.91, 6.26, 23.68], [1.51, 1.09, 23.92], [4.81, 4.16, 23.89], [1.22, 8.09, 24.63], [3.64, 9.25, 24.59], [1.97, 5.94, 24.62], [5.76, 2.3, 24.79], [2.07, 9.46, 24.84], [3.05, 3.96, 25.18], [5.04, 7.6, 25.44], [1.23, 2.77, 25.47], [0.4, 4.91, 25.96], [5.63, 5.28, 25.61], [6.23, 0.05, 26.06], [6.02, 1.66, 26.26], [1.83, 0.45, 26.37], [3.22, 6.37, 26.45], [6.95, 5.47, 26.58], [6.94, 7.09, 26.78], [7.48, 2.1, 26.83], [4.82, 2.07, 27.3], [4.05, 4.26, 27.22], [-0.09, 9.05, 27.37], [2.22, 3.06, 27.66], [3.12, 7.16, 27.87], [6.51, 4.56, 27.83], [3.08, 0.85, 28.3], [1.56, 7.52, 28.2], [3.98, 8.49, 27.63], [0.31, 3.4, 28.66], [3.77, 5.99, 28.87], [0.69, 1.12, 28.99], [0.6, 0.79, 53.39], [3.37, 1.76, 53.12], [0.04, 8.47, 52.99], [4.81, 0.71, 52.2], [5.92, 2.37, 52.56], [5.86, 8.64, 52.05], [5.53, 6.31, 51.76], [3.21, 0.02, 51.17], [0.53, 8.83, 50.91], [6.29, 3.04, 50.65], [0.05, 2.04, 50.3], [5.41, 1.18, 50.19], [6.7, 9.07, 49.88], [6.42, 6.95, 49.66], [3.8, 0.76, 48.82], [6.57, 3.68, 48.72], [4.7, 6.92, 48.35], [0.0, 0.19, 48.23], [5.23, 8.87, 48.18], [4.85, 1.93, 47.23], [2.23, 1.07, 47.19], [5.36, 3.89, 47.08], [7.6, 2.28, 46.62], [6.34, 0.5, 46.57], [7.55, 8.61, 45.8], [3.37, 1.64, 45.48], [4.8, 0.05, 45.21], [6.13, 4.02, 45.15], [3.85, 7.8, 44.71], [5.52, 6.67, 44.32], [6.93, 1.28, 44.08], [0.41, 9.27, 43.88], [4.21, 2.28, 43.56], [4.16, 8.6, 42.82], [5.4, 0.84, 42.76], [6.24, 6.98, 42.27], [6.75, 9.0, 42.09], [5.38, 4.99, 42.09], [3.91, 1.1, 41.2], [6.46, 1.85, 41.2], [6.98, 3.88, 41.02], [7.92, 0.48, 40.53], [5.04, 7.03, 40.47], [5.08, 3.81, 39.73], [4.86, 1.59, 39.4], [6.39, 0.03, 39.21], [3.67, 8.96, 38.97], [5.34, 7.83, 38.58], [3.16, 2.06, 38.14], [0.58, 1.27, 38.08], [5.93, 4.44, 37.81], [5.68, 2.25, 37.49], [6.99, 0.81, 36.72], [5.62, 8.58, 36.67], [3.94, 2.2, 36.21], [3.15, 0.24, 36.11], [0.43, 8.93, 36.06], [0.04, 1.97, 35.08], [5.38, 1.11, 35.09], [4.48, 8.71, 34.96], [6.67, 7.16, 34.54], [1.56, 0.55, 34.44], [6.78, 3.9, 33.66], [6.54, 1.74, 33.41], [7.93, 0.09, 33.03], [5.24, 8.85, 33.02], [6.93, 7.83, 32.58], [4.7, 1.93, 32.45], [5.95, 6.17, 32.04], [3.63, 9.35, 31.72], [7.34, 2.21, 31.29], [7.38, 8.43, 30.63], [0.61, 0.61, 30.95], [5.3, 2.4, 30.46], [5.99, 4.29, 30.33], [4.58, 0.64, 29.93], [4.52, 5.56, 53.39], [7.29, 6.54, 53.12], [4.06, 3.69, 52.99], [0.79, 5.48, 52.2], [1.9, 7.14, 52.56], [1.94, 3.87, 52.05], [1.61, 1.54, 51.76], [7.13, 4.79, 51.17], [4.56, 4.05, 50.91], [2.26, 7.81, 50.65], [3.97, 6.81, 50.3], [1.39, 5.95, 50.19], [2.78, 4.3, 49.88], [2.5, 2.18, 49.66], [7.72, 5.54, 48.82], [2.54, 8.46, 48.72], [0.78, 2.14, 48.35], [3.92, 4.96, 48.23], [1.31, 4.1, 48.18], [0.82, 6.7, 47.23], [6.15, 5.84, 47.19], [1.33, 8.66, 47.08], [3.58, 7.05, 46.62], [2.31, 5.27, 46.57], [3.62, 3.84, 45.8], [7.29, 6.41, 45.48], [0.77, 4.82, 45.21], [2.11, 8.79, 45.15], [7.87, 3.03, 44.71], [1.6, 1.9, 44.32], [2.9, 6.05, 44.08], [4.44, 4.49, 43.88], [0.19, 7.05, 43.56], [0.24, 3.83, 42.82], [1.37, 5.61, 42.76], [2.32, 2.2, 42.27], [2.83, 4.23, 42.09], [1.46, 0.21, 42.09], [7.83, 5.87, 41.2], [2.43, 6.63, 41.2], [2.95, 8.65, 41.02], [3.89, 5.25, 40.53], [1.11, 2.25, 40.47], [1.06, 8.58, 39.73], [0.84, 6.37, 39.4], [2.36, 4.8, 39.21], [7.7, 4.19, 38.97], [1.42, 3.06, 38.58], [7.08, 6.83, 38.14], [4.5, 6.04, 38.08], [1.9, 9.22, 37.81], [1.65, 7.02, 37.49], [2.96, 5.58, 36.72], [1.7, 3.81, 36.67], [7.86, 6.97, 36.21], [7.07, 5.01, 36.11], [4.45, 4.15, 36.06], [3.96, 6.74, 35.1], [1.34, 5.9, 35.09], [0.56, 3.94, 34.97], [2.74, 2.39, 34.58], [5.46, 5.33, 34.45], [2.76, 8.66, 33.67], [2.47, 6.49, 33.4], [3.91, 4.86, 33.06], [1.31, 4.08, 33.06], [3.02, 3.08, 32.64], [0.63, 6.69, 32.36], [2.09, 1.36, 32.15], [7.6, 4.67, 31.77], [3.22, 6.94, 31.42], [3.41, 3.65, 30.69], [4.41, 5.45, 30.85], [1.27, 7.05, 30.29], [2.1, 9.03, 30.35], [0.78, 5.05, 30.05]], "largest_force_eV_per_A": 0.014}, "notes_on_the_results": {"warnings": ["Y₂SiO₅'s bare levels, and so the dipole, are those of its partly filled plane, and may be far from a real surface's. So may the line-up, where the crystals hardly bond."]}, "run_times": ["structure search with the learned potential PET-MAD and D3 (280 atoms): 1,238 s on 16 vCPUs (AMD EPYC).", "r²SCAN+rVV10 potentials and edges of a bulk crystal in our DFT code, 2 runs (32 to 38 atoms): 14 to 22 s each on 16 vCPUs (AMD EPYC, Intel Xeon).", "HSE06 band edges of a bulk crystal in our DFT code, 2 runs (32 to 38 atoms): 7 to 17 s each on 60 vCPUs (AMD EPYC).", "r²SCAN+rVV10 relaxation of a slab in our DFT code, 7 runs (128 to 280 atoms): 67 to 909 s each on 16 vCPUs (AMD EPYC, Intel Xeon).", "r²SCAN+rVV10 single point of a slab in our DFT code, 7 runs (128 to 280 atoms): 86 to 355 s each on 16 vCPUs (AMD EPYC, Intel Xeon)."]}